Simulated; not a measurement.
{"property": "segregation of a dopant, solute or vacancy to a planar fault", "host": "ZnTe", "host_structure": "zinc-blende", "fault": "coherent twin boundary on (1 1 1)", "guest": "interstitial Na, at a charge of +1", "series": ["Interstitials at the coherent twin boundary on (1 1 1) in zinc-blende ZnTe"], "definition": "A segregation energy is that of the cell with the guest at a site, less that with it at the reference, 6.6 Å from the fault's middle. A negative one means that the fault binds the guest. The twin is a rotated one, which keeps the crystal's polarity. The cell has a uniform background of opposite charge, and no free carriers. The record is for this charge alone, which needn't be the stable one. The fault is polar: in r²SCAN an electron's potential energy steps by −0.009 eV across it, as the height rises towards the cation face. So a positive guest lies 0.009 eV higher anywhere above the fault, until free carriers screen the step. Its energies are shifted to count from the crystal on the other side, with the repeated cell's own field taken out. Every method takes r²SCAN's step, so they agree more than they otherwise would.", "method": "r²SCAN, with plane waves and PAW, in a fixed periodic cell of 240 sites, in which the faults lie 18 Å apart and the guest 15.0 Å from its images. The learned potential PET-MAD, which knows no charge, relaxed 25 starts, in the empty spheres and bonds near the fault and far from it. r²SCAN relaxed every atom from 18 starts, among them the potential's lowest forms, shaken and without symmetry. The plane waves faded out smoothly about a cutoff of 360 eV, with Gaussian smearing of 0.01 eV, and energies are taken to zero width. The k-mesh was 2×2×1, shifted off Γ. The DFT code's search for lower electronic states ran on each final structure, and included magnetic ones. HSE06 and PBEsol repeated the main sites as single points on r²SCAN's structures, at 300 and 300 eV. The structures were scaled by 0.992 for PBEsol, which brings the pure host to that functional's own volume. There is no spin–orbit coupling, and no vibration or temperature. Neighbours are listed out to 3.23 Å, or to 1.22 times the nearest one's distance if that is more.", "known_errors": "No segregation energy has been checked against a measurement. Wider or longer cells moved ten guests' energies by 0.003 eV (3%) on average, and at most by 0.019. A search with about three times the starts, and harder shakes, changed one of 32 cases drawn at random by over 0.01 eV: an interstitial H, by 0.08. None of those guests had a lone pair.", "segregation_energy_on_the_lowest_site_found_in_the_fault's_own_layers_eV": {"r2SCAN": -0.187, "HSE06": -0.189, "PBEsol": -0.188}, "agreement": "The methods agree on the sign. They span 0.002, or 1% of their mean size.", "sites": [{"height_ang": -0.2, "segregation_energy_eV": {"r2SCAN": -0.187, "HSE06": -0.189, "PBEsol": -0.188}, "r2SCAN": {"neighbours_ang": "3 Zn at 2.902, 3 Te at 2.996, 3 Te at 3.208, 3 Zn at 3.508", "bader_charge_e": 0.83, "gap_on_a_mesh_that_misses_the_band_edges_eV": 2.25}}, {"height_ang": 3.1, "segregation_energy_eV": {"r2SCAN": -0.004}, "r2SCAN": {"neighbours_ang": "3 Zn at 2.831, 1 Zn at 2.835, 6 Te at 3.083", "bader_charge_e": 0.82, "gap_on_a_mesh_that_misses_the_band_edges_eV": 2.23}}, {"height_ang": -3.1, "segregation_energy_eV": {"r2SCAN": 0.368}, "r2SCAN": {"neighbours_ang": "4 Te at 2.793, 3 Zn at 3.132, 3 Zn at 3.137", "bader_charge_e": 0.8, "gap_on_a_mesh_that_misses_the_band_edges_eV": 2.23}}, {"height_ang": -3.97, "segregation_energy_eV": {"r2SCAN": -0.006}, "r2SCAN": {"neighbours_ang": "3 Zn at 2.831, 1 Zn at 2.836, 3 Te at 3.079, 3 Te at 3.087", "bader_charge_e": 0.82, "gap_on_a_mesh_that_misses_the_band_edges_eV": 2.22}}, {"height_ang": 3.98, "segregation_energy_eV": {"r2SCAN": 0.378}, "r2SCAN": {"neighbours_ang": "4 Te at 2.794, 3 Zn at 3.129, 3 Zn at 3.137", "bader_charge_e": 0.8, "gap_on_a_mesh_that_misses_the_band_edges_eV": 2.24}}, {"height_ang": 6.63, "role": "the reference", "stands_at_eV": 0.009, "r2SCAN": {"neighbours_ang": "4 Zn at 2.831, 6 Te at 3.084", "bader_charge_e": 0.82, "gap_on_a_mesh_that_misses_the_band_edges_eV": 2.23}}, {"height_ang": -6.63, "segregation_energy_eV": {"r2SCAN": 0.375}, "r2SCAN": {"neighbours_ang": "4 Te at 2.793, 3 Zn at 3.130, 3 Zn at 3.136", "bader_charge_e": 0.8, "gap_on_a_mesh_that_misses_the_band_edges_eV": 2.23}}, {"height_ang": -7.5, "segregation_energy_eV": {"r2SCAN": 0.0}, "r2SCAN": {"neighbours_ang": "4 Zn at 2.831, 6 Te at 3.083", "bader_charge_e": 0.82, "gap_on_a_mesh_that_misses_the_band_edges_eV": 2.23}}], "clean_fault_r2SCAN": {"energy_mJ_per_m2": 10.8, "expansion_along_the_normal_ang": 0.017, "volume_for_each_site_ang3": 28.6}, "perfect_crystal_r2SCAN": {"space_group": "F-43m (216)", "unstrained_cell_to_which_the_indices_refer": {"a_ang": 6.114, "b_ang": 6.114, "c_ang": 6.114, "alpha": 90.0, "beta": 90.0, "gamma": 90.0}, "bulk_modulus_at_fixed_shape_and_sites_GPa": 50, "unstrained_gap_eV": 1.8}, "structures_r2SCAN": {"about": "The atoms are those nearest the guest, in Å from it, with z along the fault's normal.", "cell_ang": [[12.97, -7.488, 0.0], [0.0, 14.977, 0.0], [0.0, 0.0, 35.335]], "at_a_height_of_-0.2_ang": ["Na 0.000 0.000 0.000", "Zn 0.001 -2.652 -1.179", "Zn 2.297 1.326 -1.178", "Zn -2.296 1.326 -1.179", "Te 0.000 -2.565 1.549", "Te 2.221 1.282 1.549", "Te -2.221 1.283 1.548", "Te 2.162 -1.248 -2.015", "Te -2.161 -1.249 -2.016", "Te 0.000 2.496 -2.016", "Zn 2.181 -1.260 2.442", "Zn -2.181 -1.259 2.442", "Zn 0.000 2.519 2.442"], "at_the_reference": ["Na 0.000 0.000 0.000", "Zn -2.310 -1.334 -0.946", "Zn 0.001 2.667 -0.947", "Zn 2.310 -1.334 -0.946", "Zn 0.000 0.000 2.833", "Te -2.181 -1.259 1.777", "Te 0.000 2.518 1.776", "Te 2.181 -1.259 1.777", "Te 0.000 -2.514 -1.789", "Te -2.177 1.257 -1.788", "Te 2.178 1.257 -1.789"]}, "run_times": ["r²SCAN relaxation of the perfect crystal, in the DFT code (2 atoms): 9 s on 8 vCPUs (AMD EPYC).", "r²SCAN relaxation of a fault, with single points of it and of the perfect crystal, in the DFT code, 2 runs (20 to 40 atoms): 104 to 826 s each on 16 vCPUs (Intel Xeon).", "a search of a guest's sites and forms on the learned potential PET-MAD (240 atoms): 292 s on 16 vCPUs (AMD EPYC).", "r²SCAN runs of the wide cell without a guest, in the DFT code, 2 runs (240 atoms): 125 to 395 s each on 16 vCPUs (AMD EPYC, Intel Xeon).", "r²SCAN relaxation and single point of a guest at one site, in the DFT code, 18 runs (241 atoms): 790 to 4,783 s each on 16 vCPUs (AMD EPYC, Intel Xeon).", "HSE06 single points on r²SCAN's structures, in the DFT code (241 atoms): 79 s on one H100.", "PBEsol search for the perfect crystal's volume, in the DFT code (2 atoms): 5 s on 8 vCPUs (AMD EPYC).", "PBEsol single points on r²SCAN's structures, in the DFT code, 2 runs (241 atoms): 354 to 555 s each on 16 vCPUs (Intel Xeon)."]}